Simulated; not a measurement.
{"subject": "Diffusion of O as an interstitial along the coincidence interface of Al3Sc(111) with Ru(0001)", "series": ["Interstitials diffusing along the coincidence interface of Al3Sc(111) with Ru(0001), in which the moving element changes", "Diffusion of O as an interstitial along interfaces of Al3Sc (L12), in which the liner or cap changes"], "method": "Plane-wave PAW r²SCAN, at a cutoff of 540 eV, with no spin–orbit coupling, zero-point energy, tunnelling or entropy. The periodic cell has 124 sites and one defect, 10.0 Å from its images. Its size is fixed, as are the atoms at its second interface, 14.1 Å away through the Al3Sc and 8.4 Å on the other side. The perfect crystal's cell has 108 sites, and meshes that are about as dense. A learned potential proposed the defect's forms and the hops between them, some of several atoms at once, from 4.5 Å into the Al3Sc, where heights are negative, to 1.0 Å beyond the interface. The guest wasn't tried on the sites of the Ru or inside that, where it may lie lower. An optimiser of ours then relaxed on r²SCAN's forces the forms that might be lowest, and the forms and saddles of the lowest routes, aiming at 0.03 eV/Å, on 4 k-points and with a Gaussian smearing of 0.25 eV. Those runs had no spin. Hops in which atoms pass from site to site in a ring round the cell, or that take an antisite about half its width from the rest of the defect, were left out. Each relaxed hop was traced from end to end, in steps that move no atom by more than about 1 Å, so a short one may have no points but its ends and its top. No frequencies were calculated. Each energy is a single point on 27 k-points, with a search for lower electronic states, extrapolated from a smearing of 0.15 eV. There the program solves a few k-points and interpolates to the rest, and the search's trials take a coarser mesh. The other methods are such single points on r²SCAN's deciding structures, on 27 k-points, scaled to their own volume of Al3Sc: PBEsol (510 eV, lengths × 0.9961) and RPBE (510 eV, lengths × 1.0128). Lengths, charges and moments are r²SCAN's. A route is a chain of hops that carries O on without end, at least partly along the named direction, and its migration barrier is its highest point over that defect's lowest form. Each migration barrier counts from the lowest state in its own cell, so where the interface binds the mover it can have a higher one than the crystal and still carry more.", "known_errors": "In random cases without a gap, a second search, twice as hard and on another potential, changed the easiest direction's value by 0.03 eV on average (2% of the mean value), and by over 0.1 eV in 4 of 32, and the other direction's by 0.02 eV on average (1% of the mean value), and by over 0.1 eV in 3 of 32. In tests, mostly of metals' grain boundaries, a new search in a cell of about twice the area changed the easiest direction's value by 0.15 eV on average (8% of the mean value), and by over 0.1 eV in 7 of 12, and the other direction's by 0.13 eV on average (6% of the mean value), and by over 0.1 eV in 3 of 11. One ordered boundary or interface at 0 K isn't a real one, which is more disordered and has many routes.", "lab_check": "This sort missed its lab check, of activation energies along wires' interfaces. Differences between liners or caps were off by 0.39 eV, or 128% of their measured size. Real liners and caps are often amorphous, and ours are crystals.", "clean_interface": {"method": "r²SCAN", "surface_cells_of_wire_and_partner": [3, 13], "angle_between_their_shortest_lattice_vectors_deg": 16.1, "wire_strain_percent": 0, "partner_principal_strains_percent": [2.7, 2.7], "wire_thickness_A": 14.1, "partner_thickness_A": 8.5, "wire_atoms_in_a_full_layer": 12, "wire_atoms_added_at_the_interface": 0, "wires_outer_layers": [{"atoms": 12, "spacing_from_the_partners_first_layer_A": 2.17}], "pairs_across_the_interface": {"Al-Ru": {"shortest_A": 2.42, "within_3.2_A": {"pairs_per_nm2": 31.1, "mean_A": 2.71}}, "Sc-Ru": {"shortest_A": 2.45, "within_3.79_A": {"pairs_per_nm2": 15.0, "mean_A": 3.11}}}, "work_of_separation_J_m2": 3.97, "work_of_parting_one_layer_within_the_wire_J_m2": 2.54, "found_by": "learned potentials' searches over translations and the number of the wire's formula units, with the lowest forms relaxed in r²SCAN. The orientation and termination were chosen, and the interface was kept sharp."}, "in_the_perfect_crystal": [{"defect": "O as an interstitial", "searched": {"PET-MAD": {"starts": 25, "forms": 2, "paths": 33}, "r²SCAN": {"forms": 2, "paths": 3, "further_tops_looked_at": 2}}, "forms": [{"form": "A", "O": {"neighbours_A": {"Al": [1.82, 1.82, 1.82], "Sc": [2.12]}, "next_atom_beyond_those_A": 3.19, "Voronoi_volume_A3": 10.5, "Bader_charge_e": -1.87}, "over_the_lowest_form_eV": {"r²SCAN": 0.0}}, {"form": "B", "O": {"neighbours_A": {"Al": [1.76, 1.76], "Sc": [2.21, 2.21]}, "next_atom_beyond_those_A": 2.9, "Voronoi_volume_A3": 10.5, "Bader_charge_e": -1.8}, "over_the_lowest_form_eV": {"r²SCAN": 0.34}}], "main_hops": [{"hop": 1, "between_forms": ["A", "B"], "atoms_that_move_A": [["O", 1.13]], "O_at_the_top": {"neighbours_A": {"Al": [1.76, 1.76]}, "next_atom_beyond_those_A": 2.16, "Voronoi_volume_A3": 10.7, "Bader_charge_e": -1.82}, "top_over_its_two_ends_eV": {"r²SCAN": [0.46, 0.12]}, "top_over_the_lowest_form_eV": {"r²SCAN": 0.46}}, {"hop": 2, "between_forms": ["A", "B"], "atoms_that_move_A": [["O", 2.09]], "O_at_the_top": {"neighbours_A": {"Al": [1.82, 2.06, 2.07], "Sc": [2.18, 2.18]}, "next_atom_beyond_those_A": 2.62, "Voronoi_volume_A3": 9.7, "Bader_charge_e": -1.87}, "top_over_its_two_ends_eV": {"r²SCAN": [0.59, 0.25]}, "top_over_the_lowest_form_eV": {"r²SCAN": 0.59}}], "lowest_route_in_any_direction": {"hops_in_a_repeat": 4, "repeat_A": 4.09, "highest_hop": 2, "migration_barrier_eV": {"r²SCAN": 0.59, "PBEsol": 0.43, "RPBE": 0.52}}}], "at_the_interface": [{"defect": "O as an interstitial", "searched": {"PET-MAD": {"starts": 117, "forms": 38, "paths": 482}, "r²SCAN": {"forms": 11, "paths": 14, "further_tops_looked_at": 32}}, "forms": [{"form": "A", "O": {"height_A": -1.85, "neighbours_A": {"Al": [1.82, 1.86, 1.87], "Sc": [2.11]}, "next_atom_beyond_those_A": 2.93, "Voronoi_volume_A3": 10.5}, "over_the_lowest_form_eV": {"r²SCAN": 0.0}}, {"form": "B", "O": {"height_A": -1.83, "neighbours_A": {"Al": [1.83, 1.84, 1.85], "Sc": [2.11]}, "next_atom_beyond_those_A": 3.15, "Voronoi_volume_A3": 10.7, "Bader_charge_e": -1.84}, "over_the_lowest_form_eV": {"r²SCAN": 0.05}}, {"form": "C", "O": {"height_A": -2.26, "neighbours_A": {"Al": [1.79, 1.79], "Sc": [2.15, 2.26]}, "next_atom_beyond_those_A": 2.9, "Voronoi_volume_A3": 11.0}, "over_the_lowest_form_eV": {"r²SCAN": 0.25}}, {"form": "D", "O": {"height_A": -2.49, "neighbours_A": {"Al": [1.83, 1.84, 2.02]}, "next_atom_beyond_those_A": 2.26, "Voronoi_volume_A3": 10.8}, "over_the_lowest_form_eV": {"r²SCAN": 0.35}}, {"form": "E", "O": {"height_A": -2.28, "neighbours_A": {"Al": [1.8, 1.82], "Sc": [2.13, 2.15]}, "next_atom_beyond_those_A": 2.94, "Voronoi_volume_A3": 10.7, "Bader_charge_e": -1.76}, "over_the_lowest_form_eV": {"r²SCAN": 0.35}}, {"form": "F", "O": {"height_A": -2.62, "neighbours_A": {"Al": [1.82, 1.85, 1.9], "Sc": [2.19]}, "next_atom_beyond_those_A": 2.98, "Voronoi_volume_A3": 10.9, "Bader_charge_e": -1.86}, "over_the_lowest_form_eV": {"r²SCAN": 0.36}}, {"form": "G", "O": {"height_A": -2.43, "neighbours_A": {"Al": [1.87, 1.97, 2.13], "Sc": [2.17, 2.2]}, "next_atom_beyond_those_A": 2.69, "Voronoi_volume_A3": 9.9}, "over_the_lowest_form_eV": {"r²SCAN": 0.42}}], "main_hops": [{"hop": 1, "between_forms": ["D", "B"], "atoms_that_move_A": [["O", 1.53]], "O_at_the_top": {"height_A": -2.07, "neighbours_A": {"Al": [1.77, 1.77], "Sc": [2.08]}, "next_atom_beyond_those_A": 2.5, "Voronoi_volume_A3": 11.2, "Bader_charge_e": -1.77}, "top_over_its_two_ends_eV": {"r²SCAN": [0.14, 0.44]}, "top_over_the_lowest_form_eV": {"r²SCAN": 0.49}}, {"hop": 2, "between_forms": ["G", "C"], "atoms_that_move_A": [["O", 2.47]], "O_at_the_top": {"height_A": -2.45, "neighbours_A": {"Al": [1.8, 1.82]}, "next_atom_beyond_those_A": 2.14, "Voronoi_volume_A3": 10.8, "Bader_charge_e": -1.83}, "top_over_its_two_ends_eV": {"r²SCAN": [0.1, 0.28]}, "top_over_the_lowest_form_eV": {"r²SCAN": 0.52}}, {"hop": 3, "between_forms": ["D", "G"], "atoms_that_move_A": [["O", 2.02], ["Sc", 0.82]], "O_at_the_top": {"height_A": -2.25, "neighbours_A": {"Al": [2.02, 2.02, 2.12, 2.19], "Sc": [2.15, 2.25]}, "next_atom_beyond_those_A": 3.48, "Voronoi_volume_A3": 9.6}, "top_over_its_two_ends_eV": {"r²SCAN": [0.21, 0.13]}, "top_over_the_lowest_form_eV": {"r²SCAN": 0.55}}, {"hop": 4, "between_forms": ["E", "F"], "atoms_that_move_A": [["O", 1.11]], "O_at_the_top": {"height_A": -2.48, "neighbours_A": {"Al": [1.79, 1.82]}, "next_atom_beyond_those_A": 2.13, "Voronoi_volume_A3": 10.9, "Bader_charge_e": -1.82}, "top_over_its_two_ends_eV": {"r²SCAN": [0.22, 0.21]}, "top_over_the_lowest_form_eV": {"r²SCAN": 0.57}}], "lowest_route_along_[10-1]": {"hops_in_a_repeat": 11, "repeat_A": {"[10-1]": 8.67, "[-12-1]": 5.0}, "highest_hop": 4, "migration_barrier_eV": {"r²SCAN": 0.57, "PBEsol": 0.55, "RPBE": 0.5}}, "lowest_route_along_[-12-1]": {"hops_in_a_repeat": 11, "repeat_A": {"[10-1]": 8.67, "[-12-1]": 5.0}, "highest_hop": 4, "migration_barrier_eV": {"r²SCAN": 0.57, "PBEsol": 0.55, "RPBE": 0.5}}}], "result": {"in the perfect crystal": {"migration_barrier_eV": {"r²SCAN": 0.59, "PBEsol": 0.43, "RPBE": 0.52}}, "along [10-1]": {"migration_barrier_eV": {"r²SCAN": 0.57, "PBEsol": 0.55, "RPBE": 0.5}}, "along [-12-1]": {"migration_barrier_eV": {"r²SCAN": 0.57, "PBEsol": 0.55, "RPBE": 0.5}}, "segregation_energy_eV_negative_if_bound": {"r²SCAN": -0.57, "PBEsol": -0.54, "RPBE": -0.47}, "easiest_top_over_the_lowest_state_in_the_perfect_crystal_eV": {"r²SCAN": 0.0, "PBEsol": 0.01, "RPBE": 0.03}, "easiest_direction_less_the_perfect_crystal_eV": {"r²SCAN": -0.02, "PBEsol": 0.12, "RPBE": -0.02}, "agreement": "In PBEsol the migration barrier is higher along the interface. In r²SCAN and RPBE the difference is within 0.05 eV of zero. They span 0.14 eV, or 117% of the largest.", "with_the_segregation_energy_counted": {"about": "That difference plus the segregation energy is the change in the activation energy of the flux that this defect carries, while it's dilute and in equilibrium with the perfect crystal. A strongly bound one soon fills its sites, and then gains less. Another defect may carry more.", "easiest_direction_less_the_perfect_crystal_eV": {"r²SCAN": -0.59, "PBEsol": -0.42, "RPBE": -0.49}, "agreement": "The methods agree on the sign. In r²SCAN, PBEsol and RPBE that flux has a lower activation energy along the interface. They span 0.17 eV, or 29% of the largest."}, "log10_rates": {"about": "The common logarithm of (kT/h) exp(−E/kT), per second, with that migration barrier as E. The prefactor is assumed, and entropies and correlation are left out, so it may be off by a few powers of ten. It's for a defect that is already there.", "at_100_C": {"easiest direction": {"r²SCAN": 5.2, "PBEsol": 5.5, "RPBE": 6.1, "spread": 0.9}, "perfect crystal": {"r²SCAN": 4.9, "PBEsol": 7.1, "RPBE": 5.9, "spread": 2.2}}, "at_400_C": {"easiest direction": {"r²SCAN": 8.9, "PBEsol": 9.0, "RPBE": 9.4, "spread": 0.5}, "perfect crystal": {"r²SCAN": 8.7, "PBEsol": 9.9, "RPBE": 9.3, "spread": 1.2}}}}, "structures": {"of": "O as an interstitial, at the interface, relaxed in r²SCAN", "cell_A": [[8.6688, 5.0049, 0.0], [-8.6688, 5.0049, 0.0], [0.0, 0.0, 22.5399]], "interface_at_z_A": 11.27, "symbols": "Sc Al Al Al Sc Al Al Al Sc Al Al Al Ru Ru Ru Ru Ru Ru Ru Ru Ru Ru Ru Ru Ru Sc Al Al Al Sc Al Al Al Sc Al Al Al Sc Al Al Al Sc Al Al Al Sc Al Al Al Sc Al Al Al Sc Al Al Al Sc Al Al Al Sc Al Al Al Sc Al Al Al Sc Al Al Al Sc Al Al Al Sc Al Al Al Sc Al Al Al Ru Ru Ru Ru Ru Ru Ru Ru Ru Ru Ru Ru Ru Ru Ru Ru Ru Ru Ru Ru Ru Ru Ru Ru Ru Ru Ru Ru Ru Ru Ru Ru Ru Ru Ru Ru Ru Ru Ru O", "lowest_form_A": [[7.65, 5.26, 20.9], [0.63, 2.82, 20.7], [1.9, 0.29, 20.7], [6.41, -2.28, 20.7], [4.94, 0.14, 20.9], [6.25, 2.61, 20.84], [7.94, 0.26, 20.84], [3.46, 2.65, 20.7], [2.06, 5.36, 20.9], [3.43, 7.84, 20.7], [4.82, 5.2, 20.7], [0.46, 7.9, 20.84], [0.11, 9.89, 18.63], [6.02, 5.8, 18.59], [6.72, 3.17, 18.53], [3.34, 6.51, 18.59], [3.98, 3.91, 18.59], [4.71, 1.31, 18.63], [0.72, 7.21, 18.53], [1.17, 4.57, 18.63], [2.0, 1.92, 18.66], [2.73, -0.8, 18.59], [7.22, 0.38, 18.53], [7.95, -2.36, 18.59], [5.3, -1.54, 18.59], [2.01, 8.63, 0.65], [3.43, 1.1, 0.63], [4.89, -1.42, 0.66], [0.55, 1.11, 0.63], [7.79, -1.42, 0.65], [0.55, 6.13, 0.67], [2.0, 3.6, 0.64], [6.35, 1.09, 0.67], [4.86, 3.6, 0.65], [6.31, 6.12, 0.66], [7.75, 3.59, 0.67], [3.46, 6.13, 0.66], [4.88, 6.96, 3.01], [6.34, -0.56, 3.02], [7.78, -3.05, 3.02], [3.43, -0.55, 3.01], [1.99, 1.95, 3.0], [3.44, 4.45, 3.01], [4.88, 1.95, 3.01], [0.55, 4.45, 3.01], [7.77, 1.95, 3.01], [0.55, 9.46, 3.01], [1.99, 6.97, 3.02], [6.32, 4.45, 3.02], [7.77, 5.31, 5.38], [0.55, 2.8, 5.38], [1.98, 0.27, 5.36], [6.32, -2.2, 5.38], [4.87, 0.3, 5.38], [6.33, 2.81, 5.36], [7.76, 0.28, 5.37], [3.45, 2.82, 5.36], [1.99, 5.3, 5.38], [3.43, 7.79, 5.37], [4.88, 5.31, 5.37], [0.55, 7.8, 5.36], [1.94, 8.55, 7.72], [3.38, 1.15, 7.63], [4.84, -1.38, 7.73], [0.54, 1.14, 7.75], [7.74, -1.33, 7.76], [0.54, 6.11, 7.73], [2.02, 3.65, 7.74], [6.31, 1.17, 7.71], [4.95, 3.7, 7.71], [6.33, 6.2, 7.75], [7.78, 3.68, 7.73], [3.44, 6.11, 7.75], [4.84, 7.03, 10.09], [6.15, -0.39, 10.22], [7.75, -2.75, 10.24], [3.16, -0.65, 10.28], [1.96, 1.98, 10.1], [3.67, 4.34, 10.19], [4.89, 2.05, 10.24], [0.53, 4.46, 10.24], [7.74, 1.99, 10.02], [0.54, 9.46, 10.23], [1.94, 6.72, 10.19], [6.56, 4.65, 10.18], [7.53, -3.97, 12.32], [4.89, 6.91, 12.55], [5.5, 4.22, 12.36], [2.3, 7.73, 12.39], [2.81, 5.08, 12.34], [3.54, 2.39, 12.37], [8.19, 3.44, 12.32], [0.23, 5.81, 12.32], [0.84, 3.05, 12.34], [1.62, 0.35, 12.34], [6.21, 1.47, 12.29], [6.89, -1.26, 12.39], [4.33, -0.45, 12.4], [0.03, -0.03, 14.44], [6.02, 5.72, 14.48], [6.65, 3.06, 14.41], [3.3, 6.53, 14.49], [3.96, 3.87, 14.45], [4.65, 1.18, 14.43], [0.67, 7.32, 14.42], [1.3, 4.58, 14.43], [2.0, 1.92, 14.45], [2.7, -0.75, 14.46], [7.33, 0.36, 14.42], [8.01, -2.38, 14.45], [5.36, -1.55, 14.51], [7.6, -3.9, 16.52], [4.89, 6.91, 16.52], [5.54, 4.22, 16.52], [2.23, 7.7, 16.52], [2.82, 4.98, 16.52], [3.54, 2.33, 16.52], [8.24, 3.44, 16.47], [0.19, 5.75, 16.47], [0.88, 3.05, 16.53], [1.58, 0.38, 16.53], [6.22, 1.56, 16.47], [6.9, -1.18, 16.52], [4.23, -0.33, 16.53], [3.66, 0.93, 9.42]], "top_of_the_easiest_route_A": [[7.65, 5.26, 20.9], [0.63, 2.82, 20.7], [1.9, 0.29, 20.7], [6.41, -2.28, 20.7], [4.94, 0.14, 20.9], [6.25, 2.61, 20.84], [7.94, 0.26, 20.84], [3.46, 2.65, 20.7], [2.06, 5.36, 20.9], [3.43, 7.84, 20.7], [4.82, 5.2, 20.7], [0.46, 7.9, 20.84], [0.11, 9.89, 18.63], [6.02, 5.8, 18.59], [6.72, 3.17, 18.53], [3.34, 6.51, 18.59], [3.98, 3.91, 18.59], [4.71, 1.31, 18.63], [0.72, 7.21, 18.53], [1.17, 4.57, 18.63], [2.0, 1.92, 18.66], [2.73, -0.8, 18.59], [7.22, 0.38, 18.53], [7.95, -2.36, 18.59], [5.3, -1.54, 18.59], [2.01, 8.63, 0.65], [3.44, 1.1, 0.63], [4.89, -1.43, 0.66], [0.56, 1.11, 0.63], [7.79, -1.42, 0.65], [0.55, 6.13, 0.67], [2.0, 3.59, 0.64], [6.35, 1.09, 0.67], [4.86, 3.6, 0.65], [6.31, 6.11, 0.66], [7.76, 3.58, 0.67], [3.46, 6.12, 0.66], [4.89, 6.95, 3.01], [6.34, -0.57, 3.01], [7.78, -3.05, 3.01], [3.43, -0.56, 3.01], [2.01, 1.94, 3.01], [3.45, 4.44, 3.02], [4.89, 1.95, 3.01], [0.57, 4.44, 3.01], [7.78, 1.94, 3.01], [0.55, 9.45, 3.01], [2.0, 6.96, 3.03], [6.32, 4.45, 3.02], [7.77, 5.3, 5.37], [0.56, 2.78, 5.38], [1.99, 0.27, 5.37], [6.33, -2.21, 5.38], [4.87, 0.26, 5.34], [6.33, 2.79, 5.37], [7.79, 0.24, 5.32], [3.46, 2.77, 5.42], [2.0, 5.28, 5.4], [3.44, 7.78, 5.38], [4.89, 5.29, 5.37], [0.56, 7.8, 5.37], [1.99, 8.62, 7.75], [3.44, 1.12, 7.77], [4.86, -1.36, 7.76], [0.51, 1.13, 7.73], [7.77, -1.35, 7.75], [0.54, 6.14, 7.74], [2.05, 3.63, 7.8], [6.4, 1.08, 7.56], [4.97, 3.69, 7.76], [6.33, 6.2, 7.75], [7.82, 3.69, 7.71], [3.43, 6.12, 7.75], [4.78, 6.94, 10.09], [6.18, -0.53, 10.22], [7.72, -2.76, 10.24], [3.13, -0.68, 10.24], [1.86, 1.92, 10.09], [3.6, 4.25, 10.25], [4.69, 1.69, 10.46], [0.49, 4.45, 10.24], [7.61, 1.99, 10.0], [0.53, 9.41, 10.24], [1.86, 6.72, 10.2], [6.59, 4.71, 10.19], [7.53, -3.97, 12.33], [4.88, 6.91, 12.55], [5.48, 4.21, 12.32], [2.3, 7.74, 12.38], [2.81, 5.1, 12.36], [3.45, 2.4, 12.37], [8.18, 3.42, 12.32], [0.22, 5.82, 12.32], [0.82, 3.04, 12.34], [1.59, 0.36, 12.35], [6.28, 1.44, 12.32], [6.89, -1.26, 12.42], [4.32, -0.41, 12.33], [0.03, -0.03, 14.44], [6.01, 5.72, 14.47], [6.64, 3.06, 14.4], [3.3, 6.54, 14.5], [3.96, 3.87, 14.44], [4.65, 1.19, 14.43], [0.67, 7.32, 14.42], [1.29, 4.58, 14.44], [1.98, 1.91, 14.46], [2.7, -0.74, 14.45], [7.34, 0.35, 14.43], [8.01, -2.38, 14.46], [5.34, -1.53, 14.5], [7.59, -3.91, 16.52], [4.89, 6.91, 16.52], [5.54, 4.23, 16.52], [2.23, 7.71, 16.52], [2.82, 4.98, 16.52], [3.53, 2.33, 16.52], [8.24, 3.44, 16.47], [0.2, 5.75, 16.48], [0.87, 3.05, 16.53], [1.58, 0.38, 16.53], [6.21, 1.56, 16.47], [6.89, -1.18, 16.52], [4.23, -0.33, 16.53], [5.3, 1.85, 8.79]]}, "run_times": ["search for forms and paths on the learned potential PET-MAD (125 atoms): 2,433 s on 16 vCPUs (AMD EPYC).", "r²SCAN relaxations of forms, paths and saddles in the DFT code, 47 runs (109 to 125 atoms): 162 to 6,142 s each on 8 vCPUs (AMD EPYC, AMD EPYC 9755, Intel Xeon, Intel Xeon 6975P-C).", "search for forms and paths on the learned potential PET-MAD, 18 runs (109 to 125 atoms): 3 to 1,823 s each on 8 vCPUs (AMD EPYC, Intel Xeon).", "r²SCAN single point, with a search for lower electronic states, in the DFT code, 11 runs (125 atoms): 37 to 50 s each on one H100.", "PBEsol stresses of the perfect crystal, for its lattice, in the DFT code (4 atoms): 5 s on 16 vCPUs (AMD EPYC).", "PBEsol single point, with a search for lower electronic states, in the DFT code, 4 runs (125 atoms): 20 to 25 s each on one H100.", "RPBE stresses of the perfect crystal, for its lattice, in the DFT code (4 atoms): 5 s on 16 vCPUs (AMD EPYC).", "RPBE single point, with a search for lower electronic states, in the DFT code, 4 runs (125 atoms): 21 to 33 s each on one H100.", "r²SCAN single point, with a search for lower electronic states, in the DFT code (124 atoms): 662 s on 16 vCPUs (Intel Xeon).", "PBEsol single point, with a search for lower electronic states, in the DFT code (124 atoms): 339 s on 16 vCPUs (AMD EPYC 9755).", "RPBE single point, with a search for lower electronic states, in the DFT code (124 atoms): 446 s on 16 vCPUs (AMD EPYC).", "r²SCAN single point, with a search for lower electronic states, in the DFT code, 5 runs (108 to 109 atoms): 304 to 815 s each on 8 vCPUs (AMD EPYC, Intel Xeon).", "PBEsol single point, with a search for lower electronic states, in the DFT code, 3 runs (108 to 109 atoms): 174 to 299 s each on 8 vCPUs (AMD EPYC, Intel Xeon).", "RPBE single point, with a search for lower electronic states, in the DFT code, 3 runs (108 to 109 atoms): 138 to 322 s each on 8 vCPUs (AMD EPYC, AMD EPYC 9755, Intel Xeon)."]}